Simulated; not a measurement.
{"subject": "Segregation of Al to the Σ13 (510)[001] symmetric tilt boundary of Mo (bcc)", "series": ["Guests at the Σ13 (510)[001] symmetric tilt boundary of Mo (bcc), in which the guest changes", "Al at the grain boundaries of Mo (bcc), in which the boundary changes", "Al at the Σ13 (510)[001] symmetric tilt boundary of bcc metals, in which the host changes"], "method": "Plane-wave PAW r²SCAN, at a cutoff of 450 eV, with no spin–orbit coupling, zero-point energy or entropy. The periodic cell has 126 sites and one guest for every 0.76 nm² of the boundary, 9.3 Å from its images. Its size is fixed, and its second boundary, whose atoms are held, is 13.2 Å away. The learned potential PET-MAD proposed forms at the boundary from 22 starts. r²SCAN relaxed 6 of those forms, mostly the likeliest to be lowest. The perfect crystal, in a cell of 128 sites, was searched likewise. The starts had the guest both on sites and in holes, and an atom that it replaces goes to the perfect crystal. A guest beside a vacancy wasn't tried, and a large one may lie lower there. Relaxations ran to 0.015 eV/Å, looser than the program's default, on 6 k-points with a Gaussian smearing of 0.25 eV. Each energy is a single point on 30 k-points, at a smearing of 0.15 eV, with a search for lower electronic states, extrapolated to no smearing. In those the program solves a few k-points and interpolates to the rest, which isn't its default, and the search's trials take a coarser mesh. The other cells' meshes are about as dense. The other methods are such single points on r²SCAN's lowest structures, scaled to their own volume of Mo: PBEsol (300 eV, lengths × 0.9932) and RPBE (300 eV, lengths × 1.008). Neighbours are an element's atoms up to 1.25 times as far as its nearest. A segregation energy is a form's energy less that of the guest's lowest form in the perfect crystal, so a negative one means that the boundary binds it. Whether the guest would dissolve or precipitate isn't tested.", "known_errors": "In our tests on 14 cases in metals, twice the area moved the lowest segregation energy by 0.04 eV on average (6% of the mean size, and at most 0.20 eV), and the change in the work of separation by 0.05 eV on average (5% of the mean size, and at most 0.39 eV). Harder searches on other potentials found a form over 0.05 eV lower, in the bulk or at the boundary, in none of 40 random cases, and on the faces in 1 of 40.", "lab_check": "This sort missed its lab check, of segregation energies in metals. Differences between guests' enthalpies in one metal were off by 0.43 eV, or 139% of their measured size. The median of three of our higher-energy boundaries stood for a polycrystal. Ours is the lowest site's energy at 0 K, while a measurement is made hot, and averages over many sites.", "clean_boundary": {"method": "r²SCAN", "crystal": "bcc", "sigma": 13, "disorientation_deg": 22.62, "energy_J_m2": 1.951, "excess_volume_A": 0.21, "work_of_separation_J_m2": 4.9, "roomiest_hole_radius_A": 2.31, "roomiest_hole_radius_in_the_bulk_A": 1.76, "repeat_in_coincidence_cells": 1, "found_by": "A search of 3,068 trials on interatomic potentials, ranked by the learned PET-MAD, varied the grains' slide, the boundary's number of atoms and its repeat, at the crystal's composition. r²SCAN relaxed the lowest candidates, and this is the lowest of those that ended soundly, or the simplest that ties with it."}, "in_the_perfect_crystal": [{"form": "in place of Mo", "r²SCAN": {"site_without_the_guest": {"neighbours": "14 Mo at a mean 2.91 Å", "Voronoi_volume_A3": 15.6}, "guest_to_neighbours_A": {"Mo": [2.76, 2.76, 2.76, 2.76, 2.76, 2.76, 2.76, 2.76, 3.11, 3.11, 3.11, 3.11, 3.11, 3.11]}, "guest_Voronoi_volume_A3": 15.9, "largest_move_of_the_host_A": 0.04, "guest_Bader_charge_e": 1.03}}], "at_the_boundary": [{"form": "in place of Mo, 1.3 Å from the plane", "such_places_per_nm2": 7.9, "r²SCAN": {"site_without_the_guest": {"neighbours": "10 Mo at a mean 2.78 Å", "Voronoi_volume_A3": 16.1}, "guest_to_neighbours_A": {"Mo": [2.56, 2.63, 2.63, 2.65, 2.65, 2.71, 2.72, 2.82, 3.11, 3.11, 3.12]}, "guest_Voronoi_volume_A3": 15.8, "largest_move_of_the_host_A": 0.08, "guest_Bader_charge_e": 1.22, "segregation_energy_eV": -0.31}}, {"form": "in place of Mo, on the plane (the tightest site)", "such_places_per_nm2": 3.95, "r²SCAN": {"site_without_the_guest": {"neighbours": "13 Mo at a mean 2.84 Å", "Voronoi_volume_A3": 15.0}, "guest_to_neighbours_A": {"Mo": [2.65, 2.65, 2.66, 2.66, 2.73, 2.73, 2.74, 2.74, 2.94, 2.94, 3.07, 3.14, 3.14]}, "guest_Voronoi_volume_A3": 15.0, "largest_move_of_the_host_A": 0.09, "guest_Bader_charge_e": 1.24, "segregation_energy_eV": -0.21}}, {"form": "in place of Mo, 2.2 Å from the plane", "such_places_per_nm2": 7.9, "r²SCAN": {"site_without_the_guest": {"neighbours": "12 Mo at a mean 2.89 Å", "Voronoi_volume_A3": 16.5}, "guest_to_neighbours_A": {"Mo": [2.67, 2.68, 2.69, 2.69, 2.88, 2.91, 2.91, 2.95, 2.96, 3.11, 3.11, 3.18]}, "guest_Voronoi_volume_A3": 16.8, "largest_move_of_the_host_A": 0.07, "guest_Bader_charge_e": 0.93, "segregation_energy_eV": -0.1}}, {"form": "in place of Mo, on the plane (the roomiest site)", "such_places_per_nm2": 3.95, "r²SCAN": {"site_without_the_guest": {"neighbours": "15 Mo at a mean 3.09 Å", "Voronoi_volume_A3": 18.9}, "guest_to_neighbours_A": {"Mo": [2.95, 2.95, 2.95, 2.95, 2.96, 2.96, 2.97, 2.97, 3.11, 3.11, 3.17, 3.23, 3.23, 3.54, 3.54]}, "guest_Voronoi_volume_A3": 19.3, "largest_move_of_the_host_A": 0.06, "guest_Bader_charge_e": 0.61, "segregation_energy_eV": -0.09}}, {"form": "in place of Mo, 3.0 Å from the plane", "such_places_per_nm2": 7.9, "r²SCAN": {"site_without_the_guest": {"neighbours": "14 Mo at a mean 2.90 Å", "Voronoi_volume_A3": 15.4}, "guest_to_neighbours_A": {"Mo": [2.68, 2.68, 2.71, 2.72, 2.79, 2.79, 2.8, 2.8, 2.93, 3.01, 3.04, 3.13, 3.13, 3.33]}, "guest_Voronoi_volume_A3": 15.6, "largest_move_of_the_host_A": 0.08, "guest_Bader_charge_e": 1.07, "segregation_energy_eV": 0.06}}, {"form": "in place of Mo, 3.5 Å from the plane", "such_places_per_nm2": 7.9, "r²SCAN": {"site_without_the_guest": {"neighbours": "13 Mo at a mean 2.89 Å", "Voronoi_volume_A3": 15.7}, "guest_to_neighbours_A": {"Mo": [2.75, 2.75, 2.75, 2.76, 2.76, 2.76, 2.76, 2.76, 3.04, 3.09, 3.12, 3.12, 3.13]}, "guest_Voronoi_volume_A3": 16.0, "largest_move_of_the_host_A": 0.07, "guest_Bader_charge_e": 1.01, "segregation_energy_eV": 0.14}}], "lowest_form": {"segregation_energy_eV": {"r²SCAN": -0.31, "PBEsol": -0.25, "RPBE": -0.27}, "agreement": "The methods agree on the sign. In r²SCAN, PBEsol and RPBE the boundary binds the guest. They span 0.06 eV, or 19% of the largest."}, "cohesion": {"method": "The cell is parted at the weakest cut that was found for the clean boundary (others may be as weak) by 13 Å of vacuum, with a dipole correction, and relaxed. The change in the work of separation is the guest's energy on the faces less that in its lowest form at the boundary (Rice and Wang's measure), so a positive one strengthens it and a negative one embrittles it. This is ideal brittle parting, with no plasticity, and it matters only as far as the guest gathers there. r²SCAN relaxed 3 of the potential's forms on the faces.", "lab_check": "This sort passed its lab check, of the sign of a guest's effect on cohesion in metals. Most of those measurements are loose, and the size of the change is unchecked.", "with_the_guest_in_its_lowest_form_on_or_just_under_either_face": {"form": "in place of Mo, 0.5 Å beneath the outermost plane of a face, though open to the vacuum", "r²SCAN": {"site_without_the_guest": {"neighbours": "9 Mo at a mean 2.90 Å"}, "guest_to_neighbours_A": {"Mo": [2.7, 2.7, 2.72, 2.72, 3.08, 3.08, 3.09, 3.13, 3.14]}, "largest_move_of_the_host_A": 0.11, "guest_Bader_charge_e": 0.51, "change_in_work_function_eV": -0.01, "segregation_energy_eV": -1.3}, "change_in_work_of_separation_eV_per_guest": {"r²SCAN": -0.99, "PBEsol": -1.0, "RPBE": -0.87}, "at_this_coverage": {"r²SCAN": {"J_m2": -0.21, "percent_of_the_clean_work": -4.3}}, "agreement": "The methods agree on the sign. In r²SCAN, PBEsol and RPBE it lowers the work of separation of the boundary. They span 0.13 eV, or 13% of the largest."}, "with_the_guest_left_where_that_cut_finds_it": {"form": "in place of Mo, in the outermost plane of a face", "r²SCAN": {"site_without_the_guest": {"neighbours": "5 Mo at a mean 2.65 Å"}, "guest_to_neighbours_A": {"Mo": [2.7, 2.7, 2.7, 2.7, 3.02, 3.11, 3.11, 3.11]}, "largest_move_of_the_host_A": 0.09, "guest_Bader_charge_e": 0.51, "change_in_work_function_eV": 0.04, "segregation_energy_eV": -1.22}, "change_in_work_of_separation_eV_per_guest": {"r²SCAN": -0.92, "PBEsol": -0.96, "RPBE": -0.82}, "at_this_coverage": {"r²SCAN": {"J_m2": -0.19, "percent_of_the_clean_work": -4.0}}, "agreement": "The methods agree on the sign. In r²SCAN, PBEsol and RPBE it lowers the work of this parting, which isn't the easiest. They span 0.14 eV, or 15% of the largest."}}, "structure": {"about": "The lowest form at the boundary, relaxed in r²SCAN, in Å, from the guest outwards. The boundary is normal to z.", "cell": [[4.726, 8.033, 0.0], [-4.726, 8.033, 0.0], [0.0, 0.0, 26.383]], "atoms": "Al 0.00 0.00 0.00; Mo 0.01 -0.13 2.56; Mo -1.60 1.28 -1.65; Mo 1.60 1.28 -1.65; Mo 1.57 -1.95 -0.86; Mo -1.58 -1.95 -0.86; Mo -1.57 1.76 1.34; Mo 1.57 1.76 1.34; Mo 0.00 -0.64 -2.74; Mo 0.00 3.10 -0.27; Mo 3.11 -0.11 0.09; Mo -3.12 -0.11 0.10; Mo 0.00 -3.17 1.33; Mo -3.15 -0.09 2.62; Mo 3.17 -0.09 2.62; Mo 0.00 2.48 -3.41; Mo 0.00 -3.71 -2.10; Mo -3.15 -0.64 -2.81; Mo 3.15 -0.64 -2.81; Mo 0.01 3.10 2.94; Mo -1.57 -1.94 3.54; Mo 1.58 -1.94 3.53; Mo -1.55 1.21 4.31; Mo 1.57 1.21 4.30; Mo -1.57 0.62 -4.64; Mo 1.58 0.62 -4.64; Mo 1.57 -2.48 -3.98; Mo -1.57 -2.48 -3.98; Mo -1.58 4.34 -2.10; Mo 1.58 4.34 -2.10; Mo -1.56 -4.92 -0.25; Mo 1.57 -4.92 -0.25; Mo -3.16 2.48 -3.39; Mo 3.16 2.48 -3.39; Mo -1.57 4.91 1.37; Mo 1.58 4.92 1.37; Mo 0.01 -0.66 5.51; Mo -1.56 -4.93 2.95; Mo 1.58 -4.93 2.95; Mo 0.00 -1.24 -5.83; Mo 0.01 -3.72 4.80; Mo 0.00 6.10 -0.82; Mo -3.14 -0.66 5.51; Mo 3.16 -0.66 5.51; Mo 0.00 -6.29 1.34; Mo 0.01 2.46 6.08; Mo -1.58 3.71 -5.24; Mo 1.58 3.71 -5.24; Mo -1.57 4.30 4.80; Mo 1.58 4.30 4.80; Mo -3.15 -1.25 -5.85; Mo 3.15 -1.25 -5.85; Mo 0.00 1.85 -6.51; Mo 0.00 -4.32 -5.25; Mo 0.00 5.56 -3.97; Mo 0.00 -6.81 -1.61; Mo 0.01 6.08 3.54; Mo -3.14 2.46 6.08; Mo 3.15 2.46 6.08; Mo -1.57 -2.50 6.67; Mo 1.58 -2.50 6.67; Mo -3.15 1.85 -6.50; Mo 3.15 1.85 -6.50; Mo -1.57 0.60 7.33; Mo 1.58 0.60 7.33; Mo -1.57 0.01 -7.67; Mo 1.58 0.01 -7.67; Mo -1.57 -3.11 -7.10; Mo 1.58 -3.11 -7.10; Mo 0.01 -6.80 4.33; Mo 0.00 4.93 -7.10; Mo 0.01 -1.26 8.55; Mo 0.01 5.54 6.67; Mo 0.00 -7.41 -4.63; Mo -1.57 3.69 7.94; Mo 1.58 3.69 7.94; Mo 0.01 -4.35 7.94; Mo 0.00 -1.87 -8.86; Mo -1.57 3.08 -8.38; Mo 1.58 3.08 -8.38; Mo -3.15 -1.26 8.55; Mo 3.16 -1.26 8.55; Mo 0.01 1.84 9.21; Mo -3.15 -1.88 -8.86; Mo 3.15 -1.87 -8.86; Mo 0.00 1.29 -9.65; Mo 0.00 -4.96 -8.39; Mo -3.14 1.84 9.21; Mo 3.16 1.84 9.21; Mo -3.15 1.29 -9.64; Mo 3.15 1.29 -9.64; Mo -1.57 -3.12 9.80; Mo 1.58 -3.12 9.80; Mo 0.01 -7.43 7.34; Mo -1.57 0.00 10.37; Mo 1.58 0.00 10.37; Mo -1.57 -0.56 -10.57; Mo 1.58 -0.56 -10.57; Mo 0.01 4.91 9.80; Mo -1.57 -3.76 -10.24; Mo 1.58 -3.76 -10.24; Mo 0.00 4.27 -10.24; Mo 0.00 -8.02 -7.67; Mo -4.72 0.00 10.37; Mo -1.57 3.07 11.08; Mo 1.58 3.07 11.08; Mo 0.00 -1.88 11.56; Mo 0.00 -2.40 -11.84; Mo -3.15 -1.88 11.56; Mo 3.15 -1.88 11.56; Mo 0.00 -4.96 11.08; Mo -1.57 2.49 -11.84; Mo 1.58 2.49 -11.84; Mo 0.00 1.29 12.34; Mo -3.15 -2.40 -11.84; Mo 3.15 -2.40 -11.84; Mo -3.15 1.29 12.34; Mo 3.15 1.29 12.34; Mo 0.00 7.47 -10.57; Mo 0.00 -5.55 -11.84; Mo -1.57 -0.56 -13.11; Mo 1.58 -0.56 -13.11; Mo -1.57 -3.76 12.94; Mo 1.58 -3.76 12.94; Mo 0.00 4.27 12.94; Mo 0.00 7.47 -13.11"}, "run_times": ["relaxations with the learned potential PET-MAD, which propose the guest's sites, 3 runs (126 to 128 atoms): 71 to 113 s each on 16 vCPUs (AMD EPYC, Intel Xeon).", "r²SCAN relaxation, 12 runs (126 to 129 atoms): 158 to 415 s each on 8 vCPUs (AMD EPYC).", "r²SCAN single point, with a search for lower electronic states, in the DFT code, 9 runs (126 to 128 atoms): 340 to 3,046 s each on 16 vCPUs (AMD EPYC, Intel Xeon).", "r²SCAN single point, with a search for lower electronic states, in the DFT code, 3 runs (126 to 128 atoms): 37 to 65 s each on one H200.", "PBEsol stresses of the perfect crystal, for its lattice, in the DFT code (1 atoms): 5 s on 16 vCPUs (AMD EPYC).", "PBEsol single point, with a search for lower electronic states, in the DFT code, 5 runs (126 to 128 atoms): 144 to 650 s each on 16 vCPUs (AMD EPYC, Intel Xeon, Intel Xeon 6975P-C).", "RPBE stresses of the perfect crystal, for its lattice, in the DFT code (1 atoms): 4 s on 16 vCPUs (AMD EPYC).", "RPBE single point, with a search for lower electronic states, in the DFT code, 5 runs (126 to 128 atoms): 100 to 490 s each on 16 vCPUs (AMD EPYC, AMD EPYC 9R45).", "PBEsol single point, with a search for lower electronic states, in the DFT code, 2 runs (126 atoms): 19 to 23 s each on one H200.", "RPBE single point, with a search for lower electronic states, in the DFT code, 2 runs (126 atoms): 24 to 25 s each on one H200.", "r²SCAN relaxation (126 atoms): 16 s on one H200.", "r²SCAN relaxation, 4 runs (126 to 127 atoms): 289 to 969 s each on 16 vCPUs (AMD EPYC, AMD EPYC 9R45)."]}